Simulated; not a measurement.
{"material": "amorphous Si₇₇Y₂₃ oxynitride with 37% N", "family": "silicate, aluminate and oxynitride glasses", "design": {"Al": 0, "Mg": 0, "Sr": 0, "La": 0, "Y": 23, "Sc": 0, "Ta": 0, "Ti": 0, "nitrogen": 37}, "nominal_atomic_percent": {"Si": 29.72, "Y": 8.88, "O": 38.68, "N": 22.72}, "method": "One small cell of this glass, which a learned potential quenched from the melt. r²SCAN in the DFT code relaxed the atoms without spin, in a cell whose volume the potential had set, and HSE06 was run on the result. A gap lies between a cell's highest filled and lowest empty levels at Γ, so tail and defect states count. The formation energy is from the elements' crystals and O₂ and N₂ molecules, with no correction. The quench is many orders of magnitude faster than any real melt's, and the glass has no hydrogen or pores, so a deposited film may be denser or lighter. This composition may crystallise, unmix or lose nitrogen when it is really melted.", "check_against_measurements": "None of these values has been checked against measurements.", "atoms_in_the_cell": {"N": 19, "O": 32, "Si": 25, "Y": 7}, "shows_crystalline_order": false, "formation_energy_ev_per_atom": -2.339, "r2scan_gap_ev": 3.636, "hse06_gap_ev": 4.563, "relaxation": {"converged": true, "steps": 9, "energy_change_ev": -0.147, "largest_force_left_ev_per_angstrom": 0.024}, "structure_from_the_learned_potential": {"cubic_cell_side_angstrom": 10.241, "positions_angstrom": {"N": [[9.851, 8.706, 10.173], [1.754, 3.204, 3.657], [10.166, 6.655, 7.06], [3.568, 5.927, 3.826], [7.771, 8.695, 2.474], [6.571, 1.406, 6.207], [5.412, 6.752, 1.617], [2.8, 7.072, 6.244], [1.651, 5.346, 1.99], [4.382, 10.0, 6.903], [1.006, 6.702, 4.473], [1.851, 1.285, 6.785], [2.965, 8.808, 3.821], [5.18, 2.073, 0.505], [4.052, 0.086, 2.195], [4.188, 2.583, 6.895], [2.039, 9.156, 8.574], [5.88, 9.608, 4.437], [4.313, 4.095, 2.428]], "O": [[10.146, 9.433, 7.068], [1.688, 4.619, 6.386], [1.351, 0.589, 2.658], [0.284, 0.971, 8.964], [7.276, 3.85, 0.49], [1.086, 4.257, 9.585], [1.796, 6.758, 9.852], [6.043, 9.416, 0.635], [6.329, 5.453, 3.823], [6.258, 3.206, 8.465], [7.778, 1.476, 9.724], [3.736, 1.02, 4.699], [4.523, 7.833, 8.344], [5.495, 6.701, 6.044], [2.066, 8.777, 1.092], [10.135, 2.537, 1.551], [7.801, 5.828, 8.412], [9.43, 4.909, 3.301], [9.402, 4.03, 7.344], [9.125, 1.485, 6.94], [3.471, 4.481, 0.035], [2.559, 2.361, 1.169], [7.643, 7.314, 0.459], [8.017, 6.049, 5.83], [9.959, 7.211, 2.15], [4.376, 5.386, 7.982], [6.332, 4.087, 6.033], [7.217, 1.228, 2.727], [8.421, 10.22, 4.718], [8.75, 2.557, 4.656], [4.106, 0.01, 9.603], [7.196, 9.13, 6.919]], "Si": [[4.871, 0.338, 0.736], [5.823, 2.806, 6.893], [2.71, 7.25, 4.484], [0.334, 5.973, 2.995], [8.189, 1.404, 5.651], [3.483, 1.175, 6.31], [4.305, 9.985, 3.872], [4.987, 5.676, 2.858], [5.993, 9.985, 6.193], [6.494, 5.563, 5.445], [3.96, 3.182, 1.063], [1.908, 5.293, 0.31], [6.483, 8.042, 1.459], [3.746, 9.289, 8.357], [2.447, 9.653, 2.358], [1.073, 0.131, 7.777], [2.734, 4.515, 3.128], [8.892, 5.572, 7.275], [1.334, 2.212, 2.293], [7.298, 10.05, 3.446], [4.243, 6.744, 7.112], [8.966, 8.066, 1.222], [6.604, 2.563, 9.943], [1.283, 8.351, 9.953], [1.272, 6.205, 6.204]], "Y": [[6.171, 5.696, 9.691], [2.877, 3.837, 8.058], [0.475, 2.897, 5.667], [9.152, 8.146, 5.67], [8.582, 9.947, 8.627], [9.638, 2.868, 9.312], [8.29, 3.199, 2.583]]}}, "structure_relaxed_by_dft": {"cubic_cell_side_angstrom": 10.241, "positions_angstrom": {"N": [[9.873, 8.663, 10.131], [1.757, 3.19, 3.691], [10.134, 6.653, 7.028], [3.566, 5.92, 3.834], [7.824, 8.68, 2.505], [6.601, 1.404, 6.268], [5.436, 6.743, 1.634], [2.782, 7.083, 6.222], [1.663, 5.299, 1.989], [4.382, 9.993, 6.88], [1.017, 6.678, 4.441], [1.857, 1.276, 6.805], [2.98, 8.805, 3.8], [5.175, 2.064, 0.496], [4.028, 0.111, 2.186], [4.192, 2.569, 6.89], [2.056, 9.162, 8.568], [5.889, 9.635, 4.423], [4.312, 4.082, 2.441]], "O": [[10.125, 9.428, 7.081], [1.663, 4.632, 6.427], [1.334, 0.587, 2.649], [0.271, 0.931, 8.991], [7.241, 3.873, 0.496], [1.116, 4.238, 9.597], [1.806, 6.729, 9.849], [6.064, 9.436, 0.74], [6.32, 5.43, 3.825], [6.215, 3.267, 8.482], [7.763, 1.511, 9.677], [3.734, 1.032, 4.689], [4.527, 7.819, 8.32], [5.473, 6.694, 6.018], [2.068, 8.769, 1.089], [10.131, 2.557, 1.577], [7.741, 5.912, 8.373], [9.425, 4.91, 3.296], [9.351, 4.042, 7.415], [9.186, 1.506, 6.914], [3.515, 4.465, 0.023], [2.55, 2.379, 1.192], [7.636, 7.371, 0.442], [8.007, 6.035, 5.806], [9.979, 7.152, 2.076], [4.353, 5.392, 7.953], [6.33, 4.091, 6.056], [7.239, 1.223, 2.699], [8.425, 0.015, 4.734], [8.727, 2.602, 4.676], [4.174, 10.21, 9.59], [7.2, 9.104, 6.907]], "Si": [[4.879, 0.333, 0.748], [5.823, 2.811, 6.904], [2.701, 7.256, 4.465], [0.344, 5.941, 2.968], [8.206, 1.433, 5.668], [3.483, 1.172, 6.296], [4.303, 9.997, 3.858], [4.979, 5.665, 2.861], [6.0, 9.988, 6.189], [6.483, 5.556, 5.437], [3.964, 3.17, 1.076], [1.936, 5.271, 0.321], [6.511, 8.03, 1.503], [3.764, 9.281, 8.337], [2.442, 9.657, 2.349], [1.062, 0.123, 7.778], [2.741, 4.499, 3.158], [8.863, 5.577, 7.272], [1.329, 2.219, 2.32], [7.333, 10.064, 3.447], [4.225, 6.745, 7.081], [8.994, 8.055, 1.195], [6.594, 2.59, 9.933], [1.313, 8.332, 9.939], [1.256, 6.211, 6.186]], "Y": [[6.129, 5.71, 9.644], [2.881, 3.821, 8.062], [0.477, 2.911, 5.672], [9.068, 8.164, 5.695], [8.579, 9.939, 8.644], [9.668, 2.859, 9.354], [8.268, 3.216, 2.614]]}}, "run_times": ["a learned potential's quench at 7 K/ps in LAMMPS, 4 melts to a run, 4 runs (399 atoms): 5,971 to 6,051 s each on 4 vCPUs (AMD EPYC).", "a learned potential's quench of 6 small cells in LAMMPS (83 atoms): 308 s on 4 vCPUs (AMD EPYC).", "r²SCAN relaxation, 6 runs (80 to 83 atoms): 28 to 69 s each on 16 vCPUs (AMD EPYC, Intel Xeon).", "r²SCAN single point, 6 runs (80 to 83 atoms): 8 to 12 s each on 16 vCPUs (AMD EPYC).", "HSE06 single point, 6 runs (80 to 83 atoms): 16 to 21 s each on 16 vCPUs (AMD EPYC)."]}